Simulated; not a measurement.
{"formula": "NaCmMo2O8", "space_group": "I-4", "property": "magnetic ordering temperature, exchange couplings and magnons", "method": {"name": "r²SCAN fit to collinear orders' energies, with a classical Monte Carlo", "program": "The DFT code and UppASD 6.0.2", "known_error": "Our tests had too few crystals with such spins to give its error."}, "notes": ["The couplings are from the energies of collinear orders, with the relaxed crystal held. 6 runs were made, in cells of up to 24 atoms. The k-meshes have 32 to 36 points.", "The Curie–Weiss temperature is much rougher than an ordering temperature, and can have the wrong sign where couplings compete.", "With the same couplings, quantum spins S would have mean-field and Curie–Weiss temperatures (S + 1)/S times as large as these classical ones.", "The remaining notes are on the crystal's structure and ground state.", "Nearly all the compounds of Cm from which the hull is built are copies of like elements' compounds, so a missing competing phase is likelier than usual.", "In a wide-gap oxide of Ti, V, Nb, Ta, Mo or W, the gap in r²SCAN is typically 0 to 15% below the measured edge of absorption, by our tests.", "With spin–orbit coupling a gap in r²SCAN is usually too narrow, so it needn't be nearer the real one than the gap without.", "r²SCAN can choose the wrong magnetic order, or give one to a crystal that really has none."], "caution": "Some of these results are doubtful; see the notes after them.", "structure": {"cell": {"a": 5.263, "c": 11.435}, "sites": [["Na", "2a", 0, 0, 0], ["Cm", "2c", 0, 0.5, 0.25], ["Mo", "2b", 0, 0, 0.5], ["Mo", "2d", 0, 0.5, 0.75], ["O", "8g", 0.1442, 0.2392, 0.4128], ["O", "8g", 0.1541, 0.7416, 0.8321]], "relaxed_in": "r²SCAN", "starting_structure": "a guess, made by putting other elements into another crystal's structure, with its cell estimated from like compounds, by learned potentials and a fit to DFT's volumes"}, "values": {"neel_temperature_K": null}, "ground_state": {"method": "r²SCAN", "program": "dft", "energy_above_hull_meV_per_atom": 0, "magnetic_order": "antiferromagnetic"}, "notes_on_the_results": {"notes": ["Because of the f moments of Cm, none of the figures below is given as a value.", "They are fitted to E = −Σ J e·e over pairs of unit vectors, so a positive J favours parallel spins. There are 3 couplings, out to 7.4 Å, which take in those of longer bonds. They have as many terms as there are energies, so nothing tests the fit. The spins are Cm 7.0 μB, by the orders' net moments. Spin–orbit coupling is left out, and the functional describes the f moments of Cm badly, so what follows may be far from the truth.", "The chief couplings in meV, each with the first atom's number of such neighbours and how their spins lie: Cm–Cm −0.23 (4 at 5.26 Å, opposed), −0.02 (8 at 6.82 Å, half opposed), −0.03 (4 at 7.44 Å, parallel).", "All of one atom's couplings add up to: Cm +0.82 meV. In such a sum each counts as positive where it favours this order. In the model, parallel spins lie 1.0 meV per spin above this order, with the structure held.", "In the model this order is stable against every small turn, so no spiral, canting or other order lies lower.", "In a classical Monte Carlo (UppASD) it orders at 1.2 K, against 3.2 K in mean field. In one direction its order has next to no stiffness, since its layers or chains are hardly coupled or since couplings cancel, and a lone layer or chain of such spins never quite orders. So the Monte Carlo's figure is only an estimate: the temperature at which the order spreads across the finite sample that was simulated, or across one of its layers. Whether and where the real crystal orders would depend on its anisotropy and on quantum fluctuations, which are left out. The Curie–Weiss temperature is −4.7 K for these classical spins.", "Magnons, by UppASD's linear spin-wave theory without anisotropy: their band is 0.26 meV wide, and long waves travel at 0.15 km/s in the fastest direction. The long waves' speed in the slowest direction couldn't be settled."]}, "run_times": {"this_property": ["r²SCAN single point, 4 runs (24 atoms, spin-polarised): from 29 s (36 k-points) to 51 s (32 k-points) on 16 vCPUs (Intel Xeon), summing to 2.8 min.", "r²SCAN single point, 2 runs (24 atoms, 36 k-points, spin-polarised): 60 s to 1.8 min each on 4 vCPUs (Intel Xeon).", "UppASD, classical Heisenberg Monte Carlo temperature scan with the model's ground state and spin waves (2 spins and 16 couplings per cell, supercells of some thousands of spins): 31 s on 16 vCPUs (AMD EPYC).", "Together these used 65 vCPU-minutes."]}}